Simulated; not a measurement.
{"formula": "Ti5MnIr6", "space_group": "Immm", "property": "plasma frequency and Fermi velocity", "method": {"name": "r²SCAN", "program": "The DFT code and BoltzTraP2 26.3.1", "known_error": "In our tests on 28 metals, its plasma frequencies missed the measured ones by 13% in the median and were mostly too high, most of all in the magnets Fe and FeSn, at 1.7 and 2.6 times the measured."}, "notes": ["BoltzTraP2 interpolated the bands from 12302 irreducible k-points. The sums over the Fermi surface are at 300 K, without spin–orbit coupling, averaged over magnetic domains. The plasma frequency is Drude's, unscreened. All electrons are taken to have one mean free path λ, which isn't calculated. Correlations that make electrons heavier are left out.", "These are the figures of the magnetic order that is given, and can change much with that order.", "The remaining notes are on the crystal's structure and ground state.", "r²SCAN can give a metal moments that are too large, or that the real one lacks, and can choose the wrong order."], "values": {"plasma_frequency_eV": 2.62, "rms_fermi_velocity_1e5_m_per_s": 2.63, "resistivity_times_mean_free_path_1e-16_ohm_m2": 21.8, "lowest_plasma_frequency_eV": 2.32, "highest_plasma_frequency_eV": 2.76, "resistivity_times_mean_free_path_along_best_axis_1e-16_ohm_m2": 16.3, "resistivity_times_mean_free_path_along_worst_axis_1e-16_ohm_m2": 33.6}, "structure": {"cell": {"a": 4.169, "b": 6.863, "c": 12.376}, "sites": [["Ti", "2a", 0, 0, 0], ["Ti", "4i", 0, 0, 0.3501], ["Ti", "4j", 0.5, 0, 0.1789], ["Mn", "2d", 0.5, 0, 0.5], ["Ir", "4h", 0, 0.2745, 0.5], ["Ir", "8l", 0, 0.2353, 0.1679]], "relaxed_in": "r²SCAN", "starting_structure": "a guess, made by putting other elements into another crystal's structure, and relaxing or resizing it with learned potentials"}, "ground_state": {"method": "r²SCAN", "program": "dft", "energy_above_hull_meV_per_atom": 4, "magnetic_order": "antiferromagnetic"}, "notes_on_the_results": {"notes": ["The plasma frequency is 2.76 eV along b, 2.75 along a and 2.32 along c, with a root mean square of 2.62. On their own k-mesh, these sums have 0.56 states per eV and atom at the Fermi level.", "The resistivity times λ is 16.3 × 10⁻¹⁶ Ω m² along b, 21.7 along a and 33.6 along c, with a harmonic mean of 21.8."]}, "run_times": {"this_property": ["r²SCAN single point with band energies, 76 runs (24 atoms, 240 k-points, spin-polarised): from 99 s (bands at 74 k-points) to 7.3 min (bands at 286 k-points) on 16 vCPUs, summing to 3.5 h.", "BoltzTraP2, band interpolation and Boltzmann transport, 4 runs (24 atoms): from 4 s (24 bands, 74 irreducible k-points) to 12 s (26 bands, 1,385 irreducible k-points) on 4 vCPUs (AMD EPYC), summing to 28 s.", "BoltzTraP2, band interpolation and Boltzmann transport, 2 runs (24 atoms, 26 bands): 58 s (3,946 irreducible k-points) and 8.1 min (12,302 irreducible k-points) on 32 vCPUs.", "Together these used 60 vCPU-hours."]}}